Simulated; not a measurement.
{"formula": "CaCu4S3", "space_group": "Cmcm", "property": "orbital make-up of the electronic states", "method": {"name": "r²SCAN, with Löwdin's projections of the states", "program": "our DFT code", "known_error": "In our tests on 61 crystals, our DFT code and VASP agreed within 0.05 eV on a centre and 1 point on a share nine times in ten, but another choice of orbitals often changes a share by 10 to 60% of itself, and typically moves a centre by 0.1 eV, or by 0.3 for an early metal's d and 0.7 for a metal's p."}, "notes": ["Our DFT code projects the states on free atoms' orbitals, made orthogonal by Löwdin's method, and our own script averages over energy, so counts and shares are approximate.", "A shell's centre is the mean energy of the middle 80% of its filled states, over all its element's atoms, and its marks are the means around their 10% and 90% points. Its count includes its share of the bonds, so a formally empty shell has one too.", "Energies are from the valence-band top, and states are counted down to −12 eV, or −17 for S 3p. A shell may have gaps between its marks, so its centre is a mean and needn't be a level. Weight in a distant band can pull a mark far out, and the centre too.", "The shares of the highest filled and the lowest empty state are means over any states that are degenerate with them. Those within 0.3 eV can differ, since a flatter band nearby can outweigh that state.", "The empty d shell of Ca is projected on for the shares, and not for the counts.", "The d shell of Ca is wide enough to take in part of the neighbours' states, so its weight in the filled states can be too high.", "The remaining notes are on the crystal's structure and ground state.", "r²SCAN puts Cu's and Ag's filled d levels too high, so such a compound's gap is typically 0.6 to 1.1 eV too narrow, and can close."], "caution": "Some of these results are doubtful; see the notes after them.", "values": {"filled_shells": {"Cu 3d": {"electrons_per_atom": 9.8, "centre_eV": -2.67, "lower_mark_eV": -4.5, "upper_mark_eV": -1.3}, "S 3p": {"electrons_per_atom": 5.1, "centre_eV": -4.15, "lower_mark_eV": -6.4, "upper_mark_eV": -0.9}}, "shares_within_0.3_eV_of_the_valence_band_top_percent": {"Cu 3d": 48, "S 3p": 47, "Ca 3d": 2, "the rest": 3}, "shares_within_0.3_eV_of_the_conduction_band_bottom_percent": {"Ca 3d": 22, "S 3p": 20, "Cu 3d": 9, "the rest": 49}, "shares_of_the_highest_filled_state_percent": {"S 3p": 55, "Cu 3d": 44, "the rest": 1}, "shares_of_the_lowest_empty_state_percent": {"Ca 3d": 26, "S 3p": 16, "Cu 3d": 6, "the rest": 52}}, "structure": {"cell": {"a": 3.815, "b": 13.619, "c": 10.069}, "sites": [["Ca", "4c", 0, 0.2479, 0.25], ["Cu", "8f", 0, 0.099, 0.5158], ["Cu", "8f", 0, 0.4955, 0.1271], ["S", "4c", 0, 0.9187, 0.25], ["S", "8f", 0, 0.3442, 0.5715]], "relaxed_in": "r²SCAN", "starting_structure": "a guess, made by putting other elements into another crystal's structure, and relaxing or resizing it with learned potentials"}, "ground_state": {"method": "r²SCAN", "program": "our DFT code", "energy_above_hull_meV_per_atom": 82, "magnetic_order": "none"}, "notes_on_the_results": {"notes": ["The rest of the states lies in shells that aren't named, such as most elements' outer s, or in no orbital, as between the atoms. At the conduction-band bottom it is so large that the named shells are a poor description. Most metals' empty p shells aren't projected on, so their neighbours' counts and shares take in part of that weight."]}, "run_times": {"this_property": ["Our DFT code, r²SCAN single point with density of states, 2 runs (16 atoms, 192 k-points, 1,350-point k-mesh for the density of states): 35 to 40 s each on 16 vCPUs (AMD EPYC).", "Of these, the runs added for the analysis of the shells (methods run: r²SCAN) used 9.3 vCPU-minutes.", "Of these, the runs added for the analysis of the band edges (methods run: r²SCAN) used 11 vCPU-minutes.", "A calculation may also rest on runs that weren't added for it."]}}